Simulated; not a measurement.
{"what": "One Ar atom of 25 eV hits Si₀.₅Ge₀.₅(100)-(2×1), with one Cl on each dimer atom, along the normal, as an ion from a plasma would", "aimed_at": "a point 0.1 Å from the highest Si atom", "series": "Other records change one of the energy, the projectile, the angle, the aim and the surface.", "method": "Born–Oppenheimer dynamics on r²SCAN forces from plane-wave PAW DFT in VASP, at a cutoff of 400 eV, with the PAW files Si_GW, Ge_d, H_GW, Cl_h and Ar_GW, the Γ point, Gaussian smearing of 0.08 eV and no dipole correction. Our script moved the atoms by velocity Verlet, with a varying time step. The slab was relaxed in r²SCAN, to forces of 0.04 eV/Å, and starts at rest, with no thermal or zero-point motion. The Ar arrives as a neutral atom with 25 eV far from the surface, and stands for an ion that has been neutralised on its way in. The atoms at the slab's back are on weak springs, with friction and a mass of at least 16 daltons, so that they take up the shock as a deep solid would. Atoms over 6.3 Å to the side of the first contact have a weaker friction, which takes up what would have spread sideways, unless the projectile has touched them or they're off their sites. Spin-polarised states are tried as atoms come loose. They're also tried every 70 steps while a bond is broken. If a trial's state is lower, and the atom or group that gains the moment is loose, that gets the difference back as motion, having been pulled back by too high a state. Otherwise the difference is lost. Whatever comes clear of the slab is taken out of the cell, and its energy is corrected for the rest of its way by calculating it and the slab apart. The run ends 60 fs after the last atom had 1 eV or was on its way out, or at a limit of time or steps. It goes on for up to 510 fs after the hardest collision while a halogen, or a projectile heavier than He, is driven in and most of the energy is potential, since it may then rebound. If a bond has changed, an atom other than H is over 2 Å from its place, or the slab has gained or lost an atom, it's then relaxed with its back held, which is a sudden quench.", "surface": "The slab was cut from the bulk crystal, with 7 atomic layers and an H-capped back. The lowest 2 layers and their H are held. The alloy is one random arrangement, with each layer half Ge and every dimer Si–Ge, whereas Ge gathers at a real face. For this impact it was repeated sideways, to 2 times the area. The cell is Ge₅₆Si₅₆Cl₁₆H₃₂, over 245 Å², and 11.2 Å thick. Here only 64 atoms count as its back, and the rest are free.", "known_errors": "This is one trajectory, and no yield or mean. The first collision changes smoothly with the aim and the energy, but what leaves and what damage stays can change wholly with a shift of a few tenths of an Å, as a real surface's vibrations would bring. The surface is undamaged, where one under a plasma is soon disordered. The electrons stay in their ground state, so an ion's neutralisation energy and any heating of the electrons are left out. Along the part of its path that lies no more than 1 Å outside the slab, Lindhard and Scharff's formula puts the projectile's loss to them at 0.4 eV (2% of its energy), which is only a rough guide for so slow an atom. The usual cells' sizes and frictions were tested with the learned potential NEP89 and a ZBL repulsion, on 780 impacts of Ar at 25 to 75 eV on 13 surfaces, against cells of about 800 to 1,500 atoms, which for the amorphous ones were wider but no deeper. The projectile's fate was the same in 97%, and the energy that it kept differed by a mean 0.4% of the impact's. Where either cell lost an atom off its top, both lost as many in about 70%. The counts of broken bonds differed by 28% of their mean. This sort of impact hasn't been checked against measurements.", "doubts": ["Some of these results are doubtful; see the notes after them."], "depths": "Depths count down from the host's top, which is the highest atom of its own elements in the slab at rest, outside any loose molecule, and are negative above that. Bonds are judged by distance.", "first_atoms_near_the_line_of_flight_in_r²SCAN": [{"atom": "Cl", "depth_Å": -1.93, "off_the_line_by_Å": 0.64, "bonded_to": "1 Si", "its_shortest_bond_Å": 2.05, "Bader_charge_e": -0.73}, {"atom": "Si", "depth_Å": 0.0, "off_the_line_by_Å": 0.1, "bonded_to": "3 Ge and 1 Cl", "its_shortest_bond_Å": 2.05, "Bader_charge_e": 1.03}, {"atom": "Ge", "depth_Å": 1.22, "off_the_line_by_Å": 1.94, "bonded_to": "3 Ge and 1 Si", "its_shortest_bond_Å": 2.37, "Bader_charge_e": -0.12}, {"atom": "Ge", "depth_Å": 4.16, "off_the_line_by_Å": 1.29, "bonded_to": "1 Ge and 3 Si", "its_shortest_bond_Å": 2.37, "Bader_charge_e": -0.37}], "outcome_in_r²SCAN": "The Ar is reflected, and keeps 0.32 eV (1.3% of its energy). Knocked off the top: GeCl₂. Once relaxed, atoms of the slab that have moved by over 1 Å: 2 Cl (the deepest began 1.9 Å above the host's top), of which 1 took a like atom's place. The furthest move is 3.69 Å. Bonds between its remaining atoms that are broken: 1 Ge–Cl. New ones: 1 Ge–Cl and 1 Si–Cl (2.05 to 2.65 Å).", "the_trajectory_in_r²SCAN": {"fs": 702, "steps": 265, "the_projectile's_greatest_depth_Å": -2.21, "its_closest_approaches_Å": {"Cl": 1.67, "Ge": 2.7, "Si": 3.02}, "falls_to_a_lower_electronic_state": ["0.15 eV at 121 fs", "0.01 eV at 333 fs"], "what_came_clear": [{"what": "Ar", "through": "the top", "clear_after_fs": 498, "kinetic_energy_far_away_eV": 0.32, "degrees_from_the_normal": 15, "turned_by_degrees": 165, "cost_of_the_rest_of_its_way_when_taken_out_eV": 0.02}, {"what": "GeCl₂", "through": "the top", "clear_after_fs": 654, "from_depths_Å": [-1.9, 0.0, -2.0], "kinetic_energy_far_away_eV": 1.09, "degrees_from_the_normal": 14, "cost_of_the_rest_of_its_way_when_taken_out_eV": 0.07, "kinetic_energy_of_spinning_and_vibrating_then_eV": 0.83}], "greatest_kinetic_energy_of_one_of_the_slab's_atoms_eV": {"Si": {"in_the_trajectory": 2.83, "from_a_head-on_collision_of_two_free_atoms": 24.24}, "Ge": {"in_the_trajectory": 1.57, "from_a_head-on_collision_of_two_free_atoms": 22.89}, "Cl": {"in_the_trajectory": 15.19, "from_a_head-on_collision_of_two_free_atoms": 24.91}}, "where_the_energy_is_at_the_end_eV": {"the_motion_of_all_that_left": 2.24, "the_motion_of_all_that_stayed": 3.36, "potential_energy": 9.49, "taken_up_by_friction": 9.93, "lost_in_changes_of_electronic_state": 0.16, "lost_by_the_total's_error": -0.19}, "some_steps": {"columns": ["fs", "the projectile's depth, Å", "its kinetic energy, eV", "its nearest atom, Å", "the slab's kinetic energy, eV", "the potential energy, eV"], "rows": [[1.2, -5.56, 25.01, "Cl 3.68", 0.0, -0.01], [7.1, -4.91, 24.93, "Cl 3.04", 0.0, 0.07], [13.0, -4.26, 23.98, "Cl 2.42", 0.01, 1.0], [19.3, -3.62, 18.23, "Cl 1.86", 0.55, 6.22], [25.6, -3.13, 7.65, "Cl 1.67", 5.86, 11.57], [29.6, -2.95, 4.91, "Cl 1.84", 11.44, 8.63], [43.1, -2.63, 4.38, "Cl 2.66", 17.95, 2.68], [60.6, -2.36, 1.3, "Cl 2.28", 16.58, 7.13], [129.9, -2.26, 0.57, "Cl 3.05", 7.19, 16.62], [255.3, -3.19, 0.22, "Si 3.63", 8.6, 12.63], [381.3, -4.48, 0.23, "Cl 3.34", 8.37, 10.27], [465.3, -5.44, 0.34, "Cl 3.46", 7.46, 9.98], [507.3, null, null, null, 5.85, 11.07], [675.3, null, null, null, 3.62, 9.46]]}}, "the_hardest_collision": {"about": "The step with the greatest force on the projectile, before anything had left. Its potential energy counts from the slab at rest and the projectile far away, and is a single point in each method on r²SCAN's structures. ", "fs": 25.6, "depth_Å": -3.13, "nearest_atom": "Cl", "distance_Å": 1.67, "r²SCAN_force_eV_per_Å": 29.7, "the_projectile's_kinetic_energy_eV": 7.65, "potential_energy_eV": {"r²SCAN": 11.57, "r²SCAN+rVV10": 11.45, "PBEsol": 10.84, "RPBE": 11.7}, "the_methods'_spread": "0.86 eV, which is 3% of the impact's energy"}, "afterwards": {"about": "The slab was relaxed in r²SCAN to forces of 0.05 eV/Å, which can leave a few tenths of an eV of strain. The lasting energy is that of this slab, and of each atom or group that was taken out, relaxed and at rest, over the untouched slab's and the free projectile's. The other methods' are single points on r²SCAN's structures. One k-point couples the damage to its periodic images, so each method's value includes +0.33 eV, by which a shifted 2×2 mesh changes r²SCAN's on the same structures.", "lasting_energy_eV (negative is downhill)": {"r²SCAN": 4.68, "r²SCAN+rVV10": 5.03, "PBEsol": 4.28, "RPBE": 3.4}, "methods_on_its_sign": "they agree", "starting_places_with_no_like_atom_within_1_Å": "1 Ge and 3 Cl", "the_furthest_moves_of_over_1_Å": ["Cl from -2.38 2.25 1.97 to 0.18 -0.40 1.98", "Cl from -5.15 4.93 1.90 to -3.63 3.38 1.07"]}, "starting_structure": {"about": "36 atoms at and beneath the first contact, relaxed in r²SCAN. All places are in Cartesian Å, with x and y from the aim, and z from the host's top. The line of flight crosses x = y = 0 at z = 0.00.", "cell": [[11.067, 11.067, 0.0], [-11.067, 11.067, 0.0], [0.0, 0.0, 25.2]], "r²SCAN_gap_on_these_k-points_eV": 1.31, "atoms": ["Cl -2.38 -3.22 2.04", "Cl 3.17 2.33 2.00", "Cl 3.14 -3.38 2.00", "Cl -2.38 2.25 1.97", "Cl 0.37 -0.53 1.93", "Cl -5.09 -0.44 1.90", "Cl 5.98 -0.44 1.90", "Cl 0.40 5.07 1.85", "Si -0.09 -0.03 0.00", "Ge -2.89 -2.74 -0.01", "Si -4.61 -0.97 -0.02", "Ge 3.69 -3.89 -0.04", "Ge 2.67 2.81 -0.06", "Ge -1.83 1.71 -0.06", "Si 0.90 4.54 -0.07", "Ge 4.64 -1.97 -1.21", "Ge -3.81 -4.65 -1.21", "Ge 1.72 0.90 -1.22", "Si -0.87 3.56 -1.25", "Ge -0.99 -1.84 -1.28", "Si -3.68 0.78 -1.30", "Si 4.52 3.70 -1.30", "Si 1.86 -4.77 -1.32", "Si -5.11 2.24 -2.51", "Ge -2.31 4.99 -2.53", "Ge 3.15 -0.58 -2.55", "Si 0.45 -3.30 -2.58", "Si -2.37 -0.53 -2.77", "Ge 0.41 2.25 -2.78", "Si -0.93 -4.67 -3.93", "Ge 4.58 0.85 -3.93", "Si 1.79 -1.94 -4.02", "Si 1.82 3.63 -4.08", "Si -3.71 -1.90 -4.08", "Ge -0.99 0.83 -4.16", "Si 0.47 -0.55 -5.45"]}, "notes_on_the_results": {"doubts": ["The run reached its limit of time at 702 fs, so more might yet have happened."]}, "run_times": ["r²SCAN relaxation in VASP (160 atoms): 1,441 s on 32 vCPUs (AMD EPYC).", "single points of a free atom or molecule in VASP, in several spin states (r²SCAN), 2 runs (1 to 3 atoms): 32 to 49 s each on 16 vCPUs (AMD EPYC).", "a leg of a r²SCAN trajectory in VASP, 9 runs (161 atoms): 2,424 to 7,491 s each on 32 vCPUs (AMD EPYC, Intel Xeon).", "single points in VASP (r²SCAN, r²SCAN+rVV10, PBEsol, RPBE), 3 runs (157 to 161 atoms): 435 to 678 s each on 32 vCPUs (AMD EPYC, Intel Xeon).", "single points of a free atom or molecule in VASP, in several spin states (r²SCAN, r²SCAN+rVV10, PBEsol, RPBE), 2 runs (1 to 3 atoms): 54 to 86 s each on 16 vCPUs (AMD EPYC).", "r²SCAN relaxation in VASP, after an impact (157 atoms): 4,003 s on 32 vCPUs (AMD EPYC).", "r²SCAN relaxation in VASP, after an impact (3 atoms): 188 s on 4 vCPUs (AMD EPYC).", "single point in VASP (r²SCAN), 2 runs (157 to 160 atoms): 994 to 1,378 s each on 32 vCPUs (AMD EPYC, Intel Xeon).", "r²SCAN single point in VASP, with Bader's charges by critic2 (160 atoms): 455 s on 32 vCPUs (AMD EPYC)."]}